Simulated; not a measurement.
{"material": "P6₃/mmc WSe₂(0001) on F-43m GaSb(111)A", "family": "junctions of semiconductors and insulators", "design": {"substrate": "GaSb", "film": "WSe2", "fit": 1}, "method": "One abrupt interface between two stoichiometric slabs in vacuum, at 0 K, with the film strained to the substrate. Indices are on the axes of each space group's standard setting. Each crystal was relaxed beforehand in r²SCAN+rVV10 in VASP. The learned potential PET-MAD ranked its faces and endings, and with D3 chose the arrangement, and but for magnetic metals and some other magnets set the film's thinning and inner displacements and each slab's far face, which DFT holds as they are. r²SCAN+rVV10 in our DFT code (PAW, 480 eV, dipole correction) relaxed up to 6 Å on each side of the interface, and the same atoms of each slab alone, for up to three pairs of endings. The values are those of the pair with the highest work of separation less the cost of its two cuts, which is the potential's less what the bare slabs gain in DFT. Band edges are those of the unstrained bulk crystals in HSE06, plus any spin–orbit shift from r²SCAN in VASP, lined up by the atoms' potentials in each slab's middle, and followed to the interface along any field there.", "check_against_measurements": {"summary": "The valence offsets were compared with published measurements on 103 pairs, whatever face was measured, and the conduction offsets on 40, many of them derived from measured gaps. They were 0.91 and 0.93 eV off (root mean square). Half of the valence offsets were within 0.38 eV, but 19 missed by over 1 eV, and the worst by 3.9 eV. Sorted afterwards, those with a face that is said to be made neutral by a partly filled plane, or with a warning of a field, did no better than predicting no change, and those with a gap of over 6 eV were about 1.2 eV off. The work and the dipole are unchecked. About a fifth of the library was added after this comparison: most of its magnets, ordered alloys and semimetals, every crystal of over 24 atoms, and those with Pr, Nd or a noble gas.", "properties": {"valence offset": {"bar": "missed, with a mean error in a change of 0.92 eV, against a bar of 0.35 and 1.76 for predicting no change", "least_change_taken_as_resolved": "0.95 eV"}, "conduction offset": {"bar": "missed, with a mean error in a change of 0.70 eV, against a bar of 0.35 and 1.42 for predicting no change", "least_change_taken_as_resolved": "0.95 eV"}}}, "known_limit": "Our DFT code often warns that a k-mesh, which is shifted off Γ, lacks the crystal's symmetry. For 107 bulk crystals with that warning, the HSE06 gaps were within 0.1 eV of VASP's. Its effect on the slabs is untested.", "warnings": ["Nothing tests how far the two crystals would react in time, or whether this interface could be grown. Other faces, endings or oxygen contents can give very different values."], "caution": "Some of these results are doubtful; see the notes after them.", "substrate": {"formula": "GaSb", "space_group": "F-43m", "lattice_lengths_A": [6.11, 6.11, 6.11], "face": "(111)A", "cells_in_the_ending": 4, "outer_planes_before_relaxing": "Ga₃, Sb₄ at 0.9 Å", "on_the_relaxed_bare_face": "each element's outermost atom lies at a depth of 0.0 Å for Ga and 0.0 Å for Sb", "hse06_gap_eV": 0.61, "r2scan_rvv10_gap_without_spin_orbit_coupling_eV": 0.49, "spin_orbit_coupling_included": true, "bare_ionisation_energy_eV": 4.17, "bare_electron_affinity_eV": 3.56}, "film": {"formula": "WSe2", "space_group": "P6_3/mmc", "lattice_lengths_A": [3.299, 3.299, 13.083], "face": "(0001)", "cells_in_the_ending": 1, "outer_planes_before_relaxing": "Se, W at 1.7 Å", "on_the_relaxed_bare_face": "each element's outermost atom lies at a depth of 0.0 Å for Se and 1.7 Å for W", "note": "The lattice lengths are the unstrained crystal's, and the bare levels the strained film's.", "hse06_gap_eV": 1.42, "r2scan_rvv10_gap_without_spin_orbit_coupling_eV": 1.12, "spin_orbit_coupling_included": true, "bare_ionisation_energy_eV": 5.07, "bare_electron_affinity_eV": 3.65}, "fit": "7 cells of WSe₂(0001) on 4 of GaSb(111)A, with [1-540] along [10-1], in 64.7 Å² and 140 atoms; the film is strained by −1.0% and −1.0% in the plane and +0.9% along its normal", "values": {"valence_offset_eV": -1.01, "conduction_offset_eV": -0.21, "work_of_separation_J_per_m2": 0.33, "shortest_distance_across_A": 3.42, "interface_dipole_eV": -0.11, "alignment": "staggered (type II), with the lower conduction edge in WSe₂ and the higher valence edge in GaSb"}, "standard_errors": {}, "definitions": {"valence_offset_eV": "The film's valence edge less the substrate's.", "conduction_offset_eV": "The film's conduction edge less the substrate's.", "work_of_separation_J_per_m2": "The energy to part the interface into two relaxed slabs, with the film still strained.", "shortest_distance_across_A": "The shortest distance between an atom of the substrate and one of the film.", "interface_dipole_eV": "How far joining raises the film's levels against the substrate's, from where a common vacuum level puts them."}, "search": ["the learned potential PET-MAD, with D3's dispersion, relaxed 32 placings of 2 pairs of endings, and has a work of separation of 0.43 J/m² for this one", "GaSb(111)A is made neutral by a partly filled outer plane, and ends, before relaxing and in 4 cells of its face, in Ga₃, Sb₄ at 0.9 Å", "WSe₂ ends, before relaxing and in one cell of its face, in Se, W at 1.7 Å"], "other_endings": ["in the same DFT with GaSb ending in Sb, Ga₄ at 2.6 Å, which ranks 0.33 J/m² behind: valence offset −0.40 eV, conduction offset +0.41 eV, dipole +0.04 eV and work of separation 0.14 J/m², with a bare ionisation energy of 4.63 eV for GaSb and Se–Sb nearest across (its joined cell's furthest atom, of Sb, moved 2.58 Å; less sure, for a field in a slab, a rearranged joined cell and a rearranged bare slab)"], "bonding": "shortest distance across 3.42 Å (Se–Ga, the film's atom first); contacts within 1.17 times their covalent radii and 0.7 Å of both atoms' shortest: none", "structure": {"cell_A": [[8.64, 0.0, 0.0], [-4.32, 7.483, 0.0], [0.0, 0.0, 64.0]], "symbols": "Ga Sb Sb Sb Sb Ga Ga Ga Ga Sb Sb Sb Sb Ga Ga Ga Ga Sb Sb Sb Sb Ga Ga Ga Ga Sb Sb Sb Sb Ga Ga Ga Ga Sb Sb Sb Sb Ga Ga Ga Ga Sb Sb Sb Sb Ga Ga Ga Ga Sb Sb Sb Sb Ga Ga Ga Se W Se Se W Se Se W Se Se W Se Se W Se Se W Se Se W Se Se W Se Se W Se Se W Se Se W Se Se W Se Se W Se Se W Se Se W Se Se W Se Se W Se Se W Se Se W Se Se W Se Se W Se Se W Se Se W Se Se W Se Se W Se Se W Se Se W Se Se W Se", "substrate_atoms": 56, "positions_from_the_learned_potential_A": [[6.5, 1.23, 7.37], [2.17, 6.34, 8.76], [4.43, 2.43, 8.75], [-2.15, 6.23, 8.49], [-0.08, 2.44, 8.76], [-4.19, 7.41, 9.68], [-2.15, 3.88, 9.68], [-0.11, 7.41, 9.68], [2.17, 3.74, 9.33], [-4.31, 7.48, 12.32], [-2.16, 3.75, 12.32], [-0.01, 7.48, 12.32], [2.16, 3.74, 12.14], [2.16, 1.25, 13.15], [-0.0, 4.99, 13.15], [6.48, 1.25, 13.15], [4.32, 4.99, 13.15], [2.16, 1.25, 15.8], [-0.0, 4.99, 15.8], [6.48, 1.25, 15.8], [4.32, 4.99, 15.8], [4.32, 2.49, 16.68], [2.16, 6.24, 16.68], [0.0, 2.49, 16.68], [-2.16, 6.24, 16.68], [4.32, 2.49, 19.32], [2.16, 6.24, 19.32], [0.0, 2.49, 19.32], [-2.16, 6.24, 19.32], [-2.16, 3.74, 20.21], [-0.0, 0.0, 20.21], [2.16, 3.74, 20.21], [4.32, 0.0, 20.21], [-2.16, 3.74, 22.85], [-0.0, 0.0, 22.85], [2.16, 3.74, 22.85], [4.32, 0.0, 22.85], [-0.0, 4.99, 23.73], [2.16, 1.25, 23.73], [4.32, 4.99, 23.73], [6.48, 1.25, 23.73], [-0.01, 4.98, 26.39], [2.15, 1.24, 26.36], [4.3, 5.0, 26.36], [6.48, 1.24, 26.37], [2.14, 6.24, 27.3], [4.31, 2.5, 27.22], [-2.17, 6.23, 27.3], [-0.0, 2.49, 27.3], [2.41, 6.42, 29.94], [4.3, 2.5, 29.9], [-2.47, 6.36, 29.95], [0.02, 2.16, 29.95], [-2.0, 3.79, 30.19], [-0.05, 7.29, 30.17], [1.99, 3.86, 30.23], [3.04, 0.89, 56.63], [-0.67, 6.59, 54.95], [3.03, 0.89, 53.28], [-0.67, 6.6, 49.96], [3.03, 0.9, 48.29], [-0.67, 6.6, 46.61], [3.03, 0.9, 43.37], [-0.67, 6.6, 41.69], [3.03, 0.9, 40.01], [-0.64, 6.63, 36.7], [3.05, 0.93, 35.03], [-0.64, 6.65, 33.35], [0.57, 3.03, 56.63], [1.18, 1.25, 54.95], [0.57, 3.03, 53.28], [1.18, 1.25, 49.96], [0.56, 3.04, 48.29], [1.18, 1.25, 46.61], [0.56, 3.04, 43.37], [1.18, 1.26, 41.69], [0.56, 3.04, 40.01], [1.2, 1.29, 36.7], [0.58, 3.06, 35.01], [1.21, 1.27, 33.35], [4.27, 7.3, 56.63], [4.89, 5.52, 54.95], [4.27, 7.3, 53.28], [4.88, 5.53, 49.96], [4.27, 7.31, 48.29], [4.88, 5.53, 46.61], [4.27, 7.31, 43.37], [4.88, 5.53, 41.69], [4.27, 7.31, 40.01], [4.91, 5.56, 36.7], [4.29, 7.34, 35.03], [4.89, 5.56, 33.35], [-1.9, 5.17, 56.63], [-1.29, 3.38, 54.95], [-1.9, 5.16, 53.28], [-1.29, 3.39, 49.96], [-1.91, 5.17, 48.29], [-1.29, 3.39, 46.61], [-1.9, 5.18, 43.37], [-1.29, 3.39, 41.69], [-1.9, 5.17, 40.01], [-1.26, 3.43, 36.69], [-1.89, 5.21, 35.02], [-1.29, 3.43, 33.35], [6.12, 1.96, 56.63], [6.74, 0.18, 54.95], [6.12, 1.96, 53.28], [6.74, 0.18, 49.96], [6.12, 1.97, 48.29], [6.73, 0.18, 46.61], [6.12, 1.97, 43.37], [6.74, 0.19, 41.69], [6.12, 1.97, 40.01], [6.75, 0.22, 36.7], [6.14, 2.0, 35.03], [6.76, 0.23, 33.35], [1.19, 6.23, 56.63], [1.8, 4.45, 54.95], [1.18, 6.23, 53.28], [1.8, 4.46, 49.96], [1.18, 6.24, 48.29], [1.8, 4.46, 46.61], [1.18, 6.24, 43.37], [1.8, 4.46, 41.69], [1.18, 6.24, 40.01], [1.81, 4.49, 36.69], [1.21, 6.27, 35.01], [1.83, 4.47, 33.34], [3.65, 4.1, 56.63], [4.27, 2.32, 54.95], [3.65, 4.1, 53.28], [4.27, 2.32, 49.96], [3.65, 4.1, 48.29], [4.27, 2.32, 46.61], [3.65, 4.11, 43.37], [4.27, 2.32, 41.69], [3.65, 4.11, 40.01], [4.29, 2.36, 36.71], [3.67, 4.14, 35.03], [4.29, 2.35, 33.38]], "relaxed_positions_A": [[6.5, 1.23, 7.37], [2.17, 6.34, 8.76], [4.43, 2.43, 8.75], [-2.15, 6.23, 8.49], [-0.08, 2.44, 8.76], [-4.19, 7.41, 9.68], [-2.15, 3.88, 9.68], [-0.11, 7.41, 9.68], [2.17, 3.74, 9.33], [-4.31, 7.48, 12.32], [-2.16, 3.75, 12.32], [-0.01, 7.48, 12.32], [2.16, 3.74, 12.14], [2.16, 1.25, 13.15], [0.0, 4.99, 13.15], [6.48, 1.25, 13.15], [4.32, 4.99, 13.15], [2.16, 1.25, 15.8], [0.0, 4.99, 15.8], [6.48, 1.25, 15.8], [4.32, 4.99, 15.8], [4.32, 2.49, 16.68], [2.16, 6.24, 16.68], [0.0, 2.49, 16.68], [-2.16, 6.24, 16.68], [4.32, 2.49, 19.32], [2.16, 6.24, 19.32], [0.0, 2.49, 19.32], [-2.16, 6.24, 19.32], [-2.16, 3.74, 20.21], [0.0, 0.0, 20.21], [2.16, 3.74, 20.21], [4.32, 0.0, 20.21], [-2.16, 3.74, 22.85], [0.0, 0.0, 22.85], [2.16, 3.74, 22.85], [4.32, 0.0, 22.85], [0.0, 4.99, 23.73], [2.16, 1.25, 23.73], [4.32, 4.99, 23.73], [6.48, 1.25, 23.73], [-0.02, 4.99, 26.39], [2.14, 1.24, 26.36], [4.3, 5.0, 26.36], [6.49, 1.24, 26.37], [2.14, 6.24, 27.29], [4.31, 2.49, 27.2], [-2.19, 6.24, 27.3], [-0.0, 2.49, 27.29], [2.43, 6.36, 29.96], [4.34, 2.47, 29.88], [-2.54, 6.45, 29.97], [-0.0, 2.17, 29.97], [-2.0, 3.87, 30.07], [-0.04, 7.26, 30.06], [2.01, 3.81, 30.07], [3.06, 0.93, 56.65], [-0.65, 6.63, 54.97], [3.05, 0.93, 53.3], [-0.65, 6.64, 49.99], [3.05, 0.93, 48.31], [-0.65, 6.64, 46.63], [3.05, 0.94, 43.39], [-0.65, 6.64, 41.71], [3.05, 0.94, 40.03], [-0.64, 6.63, 36.77], [3.05, 0.93, 35.11], [-0.64, 6.64, 33.42], [0.59, 3.07, 56.65], [1.2, 1.28, 54.97], [0.58, 3.06, 53.3], [1.2, 1.29, 49.99], [0.58, 3.07, 48.31], [1.2, 1.29, 46.63], [0.58, 3.08, 43.39], [1.2, 1.29, 41.71], [0.58, 3.07, 40.03], [1.2, 1.29, 36.78], [0.58, 3.07, 35.09], [1.21, 1.28, 33.42], [4.29, 7.34, 56.65], [4.9, 5.56, 54.97], [4.29, 7.34, 53.3], [4.9, 5.57, 49.99], [4.29, 7.35, 48.31], [4.9, 5.57, 46.63], [4.29, 7.35, 43.39], [4.9, 5.57, 41.71], [4.29, 7.35, 40.03], [4.9, 5.57, 36.78], [4.29, 7.35, 35.1], [4.89, 5.56, 33.42], [-1.88, 5.2, 56.65], [-1.27, 3.42, 54.97], [-1.88, 5.2, 53.3], [-1.27, 3.43, 49.99], [-1.89, 5.21, 48.31], [-1.27, 3.43, 46.63], [-1.89, 5.21, 43.39], [-1.27, 3.43, 41.71], [-1.89, 5.21, 40.03], [-1.27, 3.44, 36.77], [-1.89, 5.22, 35.09], [-1.28, 3.43, 33.42], [6.14, 2.0, 56.65], [6.76, 0.21, 54.97], [6.14, 2.0, 53.3], [6.75, 0.22, 49.99], [6.14, 2.0, 48.31], [6.75, 0.22, 46.63], [6.14, 2.01, 43.39], [6.75, 0.22, 41.71], [6.14, 2.01, 40.03], [6.76, 0.22, 36.78], [6.14, 2.0, 35.11], [6.76, 0.23, 33.42], [1.2, 6.27, 56.65], [1.82, 4.49, 54.97], [1.2, 6.27, 53.3], [1.82, 4.5, 49.99], [1.2, 6.28, 48.31], [1.82, 4.5, 46.63], [1.2, 6.28, 43.39], [1.82, 4.5, 41.71], [1.2, 6.28, 40.03], [1.81, 4.49, 36.77], [1.21, 6.28, 35.09], [1.82, 4.49, 33.41], [3.67, 4.13, 56.65], [4.29, 2.35, 54.97], [3.67, 4.13, 53.3], [4.29, 2.36, 49.99], [3.67, 4.14, 48.31], [4.28, 2.36, 46.63], [3.67, 4.14, 43.39], [4.29, 2.36, 41.71], [3.67, 4.14, 40.03], [4.29, 2.36, 36.79], [3.67, 4.14, 35.11], [4.29, 2.36, 33.45]], "largest_force_eV_per_A": 0.031}, "notes_on_the_results": {"warnings": ["Alone, the slab of GaSb carries a field, by which its bare levels were moved 0.12 eV.", "Alone, the slab of GaSb has states deep in its gap, as a face that isn't fully reconstructed does. Its bare levels, the dipole and the work may therefore be far from a real surface's, and so may the line-up where the crystals hardly bond."]}, "run_times": ["structure search with the learned potential PET-MAD and D3 (140 atoms): 231 s on 16 vCPUs (AMD EPYC).", "r²SCAN+rVV10 potentials and edges of a bulk crystal in our DFT code, 2 runs (2 to 6 atoms): 4 to 6 s each on 16 vCPUs (AMD EPYC).", "HSE06 band edges of a bulk crystal in our DFT code, 2 runs (2 to 6 atoms): 8 to 15 s each on 16 vCPUs (AMD EPYC).", "r²SCAN+rVV10 relaxation of a slab in our DFT code, 5 runs (56 to 140 atoms): 57 to 419 s each on 16 vCPUs (AMD EPYC).", "r²SCAN+rVV10 single point of a slab in our DFT code, 5 runs (56 to 140 atoms): 53 to 582 s each on 16 vCPUs (AMD EPYC)."]}